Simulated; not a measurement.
{"series": "O replaced by S, on bare amorphous Al₂O₃", "what_changes": "the coverage", "about": "These values are gathered from the members' own records, and the series may have further members that aren't given here. A pair of members is compared in the methods that have both. The methods disagree on it if two put it in opposite orders, each by more than any stated margin, and it's otherwise too close to tell if one is within that margin. Signs are counted likewise. A percentage is null where the mean size is within the margin. Agreement between methods doesn't show that they're right.", "quantities": [{"quantity": "the mean energy of O(surface) + H₂S(g) → S(surface) + H₂O(g), in eV", "methods_and_checks": ["r²SCAN+rVV10, on the lowest structures that a search on learned potentials and DFT's relaxations found. A mean or a change counts from the starting surface. RPBE, rev-vdW-DF2 and HSE06 are single points on the r²SCAN+rVV10 structures and lattice, and of those only rev-vdW-DF2 has dispersion. The cell keeps the untreated lattice, so a modified layer can be strained. Energies have no zero-point, thermal or spin–orbit terms, and none is a barrier. These values haven't been checked against measurements."], "members": [{"member": "0.9 per nm²", "note": "The added atoms lie on the surface, and break none of its back bonds.", "r²SCAN+rVV10": 0.18, "RPBE": 0.19, "rev-vdW-DF2": 0.21, "HSE06": 0.1}, {"member": "2.7 per nm²", "note": "Back bonds broken in the cell, besides those of the atoms that were exchanged: 5. Added atoms that lie beneath a neighbour: 0. Atoms other than H, N, O, S and halogens that lie over 1.2 Å from the starting places that they best match: 3 Al (up to 1.6 Å). New bonds among the surface's own atoms: 6 Al–O.", "r²SCAN+rVV10": 0.33, "RPBE": 0.12, "rev-vdW-DF2": 0.26, "HSE06": 0.24}, {"member": "5.4 per nm²", "note": "Back bonds broken in the cell, besides those of the atoms that were exchanged: 3. Added atoms that lie beneath a neighbour: 2. Atoms other than H, N, O, S and halogens that lie over 1.2 Å from the starting places that they best match: 3 Al (up to 1.8 Å). New bonds among the surface's own atoms: 8 Al–O.", "r²SCAN+rVV10": 0.58, "RPBE": 0.5, "rev-vdW-DF2": 0.53, "HSE06": 0.52}, {"member": "7.2 per nm²", "note": "Back bonds broken in the cell, besides those of the atoms that were exchanged: 4. Added atoms that lie beneath a neighbour: 2. Atoms other than H, N, O, S and halogens that lie over 1.2 Å from the starting places that they best match: 4 Al (up to 2.2 Å; 2 lifted by over 1.5 Å, and at most 1.8). New bonds among the surface's own atoms: 5 Al–O.", "r²SCAN+rVV10": 0.65, "RPBE": 0.57, "rev-vdW-DF2": 0.61, "HSE06": 0.58}, {"member": "9.9 per nm²", "note": "Back bonds broken in the cell, besides those of the atoms that were exchanged: 7. Added atoms that lie beneath a neighbour: 5. Atoms other than H, N, O, S and halogens that lie over 1.2 Å from the starting places that they best match: 8 Al (up to 3.5 Å; 4 lifted by over 1.5 Å, and at most 2.1). With so many moved, another matching of the atoms could give far fewer broken and new bonds. New bonds among the surface's own atoms: 8 Al–O. Its own record lists a doubt.", "r²SCAN+rVV10": 0.73, "RPBE": 0.58, "rev-vdW-DF2": 0.65, "HSE06": 0.65}, {"member": "14.4 per nm²", "note": "Back bonds broken in the cell, besides those of the atoms that were exchanged: 5. Added atoms that lie beneath a neighbour: 9. Atoms other than H, N, O, S and halogens that lie over 1.2 Å from the starting places that they best match: 10 Al (up to 3.9 Å; 5 lifted by over 1.5 Å, and at most 2.5). With so many moved, another matching of the atoms could give far fewer broken and new bonds. New bonds among the surface's own atoms: 7 Al–O. Its own record lists a doubt.", "r²SCAN+rVV10": 0.82, "RPBE": 0.72, "rev-vdW-DF2": 0.75, "HSE06": 0.74}], "agreement": {"margin": 0.03, "all methods": {"on_each_member's_sign": {"agree": 6, "disagree": 0}, "on_each_pair's_order": {"agree": 13, "disagree": 1, "too_close_to_tell": 1}}, "RPBE against r²SCAN+rVV10": {"on_each_member's_sign": {"agree": 6, "disagree": 0}, "on_each_pair's_order": {"agree": 13, "disagree": 1, "too_close_to_tell": 1}, "mean_difference": -0.102, "mean_absolute_difference_as_percent_of_the_mean_size": 19.1, "mean_absolute_difference_in_changes_between_members_as_percent_of_their_mean_size": 29.8}, "rev-vdW-DF2 against r²SCAN+rVV10": {"on_each_member's_sign": {"agree": 6, "disagree": 0}, "on_each_pair's_order": {"agree": 15, "disagree": 0}, "mean_difference": -0.0467, "mean_absolute_difference_as_percent_of_the_mean_size": 10.3, "mean_absolute_difference_in_changes_between_members_as_percent_of_their_mean_size": 14.8}, "HSE06 against r²SCAN+rVV10": {"on_each_member's_sign": {"agree": 6, "disagree": 0}, "on_each_pair's_order": {"agree": 15, "disagree": 0}, "mean_difference": -0.0767, "mean_absolute_difference_as_percent_of_the_mean_size": 14.0, "mean_absolute_difference_in_changes_between_members_as_percent_of_their_mean_size": 4.0}}}, {"quantity": "the rise of the vacuum level over the slab's inside, in eV", "methods_and_checks": [{"for": ["0.9 per nm²"], "about": "r²SCAN+rVV10, on the lowest structures that a search on learned potentials and DFT's relaxations found. A mean or a change counts from the starting surface. RPBE, rev-vdW-DF2 and HSE06 are single points on the r²SCAN+rVV10 structures and lattice, and of those only rev-vdW-DF2 has dispersion. The cell keeps the untreated lattice, so a modified layer can be strained. Energies have no zero-point, thermal or spin–orbit terms, and none is a barrier. These values haven't been checked against measurements."}, {"for": ["2.7 per nm²", "5.4 per nm²", "7.2 per nm²", "9.9 per nm²", "14.4 per nm²"], "about": "r²SCAN+rVV10, on the lowest structures that a search on learned potentials and DFT's relaxations found. A mean or a change counts from the starting surface. RPBE, rev-vdW-DF2 and HSE06 are single points on the r²SCAN+rVV10 structures and lattice, and of those only rev-vdW-DF2 has dispersion. The cell keeps the untreated lattice, so a modified layer can be strained. Energies have no zero-point, thermal or spin–orbit terms, and none is a barrier. These values haven't been checked against measurements. A rebuilt layer's shift of levels depends on the structure that its search ended in, which all the methods share. In 76 such layers a second search moved it by a mean 22% (0.24 eV) in r²SCAN+rVV10, and by up to 2 eV, with a change of sign. It moved 78 plain overlayers' shifts by a mean 4%, and seven of those by 0.05 to 0.5 eV."}], "members": [{"member": "0.9 per nm²", "r²SCAN+rVV10": 0.22, "RPBE": 0.22, "rev-vdW-DF2": 0.19, "HSE06": 0.21}, {"member": "2.7 per nm²", "r²SCAN+rVV10": 0.58, "RPBE": 0.57, "rev-vdW-DF2": 0.51, "HSE06": 0.56}, {"member": "5.4 per nm²", "r²SCAN+rVV10": 1.23, "RPBE": 1.2, "rev-vdW-DF2": 1.11, "HSE06": 1.22}, {"member": "7.2 per nm²", "r²SCAN+rVV10": 1.08, "RPBE": 1.05, "rev-vdW-DF2": 0.96, "HSE06": 1.06}, {"member": "9.9 per nm²", "note": "Its own record lists a doubt.", "r²SCAN+rVV10": 1.9, "RPBE": 1.84, "rev-vdW-DF2": 1.73, "HSE06": 1.9}, {"member": "14.4 per nm²", "note": "Its own record lists a doubt.", "r²SCAN+rVV10": 1.15, "RPBE": 1.14, "rev-vdW-DF2": 1.04, "HSE06": 1.15}], "agreement": {"margin": 0.03, "all methods": {"on_each_member's_sign": {"agree": 6, "disagree": 0}, "on_each_pair's_order": {"agree": 15, "disagree": 0}}, "RPBE against r²SCAN+rVV10": {"on_each_member's_sign": {"agree": 6, "disagree": 0}, "on_each_pair's_order": {"agree": 15, "disagree": 0}, "mean_difference": -0.0233, "mean_absolute_difference_as_percent_of_the_mean_size": 2.3, "mean_absolute_difference_in_changes_between_members_as_percent_of_their_mean_size": 3.6}, "rev-vdW-DF2 against r²SCAN+rVV10": {"on_each_member's_sign": {"agree": 6, "disagree": 0}, "on_each_pair's_order": {"agree": 15, "disagree": 0}, "mean_difference": -0.103, "mean_absolute_difference_as_percent_of_the_mean_size": 10.1, "mean_absolute_difference_in_changes_between_members_as_percent_of_their_mean_size": 8.3}, "HSE06 against r²SCAN+rVV10": {"on_each_member's_sign": {"agree": 6, "disagree": 0}, "on_each_pair's_order": {"agree": 15, "disagree": 0}, "mean_difference": -0.01, "mean_absolute_difference_as_percent_of_the_mean_size": 1.0, "mean_absolute_difference_in_changes_between_members_as_percent_of_their_mean_size": 1.5}}}]}